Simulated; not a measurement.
{"reaction": "Rh(EtCp)(chd) + HCl → Rh(chd)Cl + EtCpH", "what": "Protolysis in the gas: the Cl of HCl takes the place of EtCp on Rh, and that leaves with its H.", "abbreviations": {"EtCpH": "1-ethylcyclopentadiene, C7H10", "EtCp": "ethylcyclopentadienyl, C7H9", "chd": "1,3-cyclohexadiene, C6H8"}, "about": "One reaction of two uncharged molecules in the gas. The first is a precursor for atomic layer or chemical vapour deposition, a fragment of one or the product of its earlier exchanges, and the other a co-reactant, etchant, by-product or radical that it may meet. Such reactions run where doses overlap, and are only analogues of those on a surface. The reaction was listed by rule, so the same pair may react faster in another way, and its molecules may never have been made. Each is taken as a monomer, though some, such as BH3 and many of Al's, dimerise. Formulas show which atoms are joined, and no multiple bonds.", "method": {"program": "PySCF 2.15.1, in Gaussian basis sets with density fitting. Elements beyond Kr have scalar-relativistic core potentials, and lighter ones no relativity.", "search": "The learned potential OrbMol-v2 searched each molecule's shapes, conformers and spins. It sought the path from random guesses with the bonds half made, and by drawing the free molecules together, and followed each saddle down on both sides. Isomers of one complex are taken to interconvert freely.", "structures": "The lowest few forms of each molecule and the lowest path's saddles were relaxed in ωB97X-D3(BJ), in def2-TZVP with def2-SVP on C and H. So were that path's intermediates, and the reactants' complex and the deepest one where the potential binds them by over 34 kJ/mol, in one whole spin. That functional also gave the harmonic vibrations (by finite differences), the dipoles, the Mayer bond orders and the Hirshfeld charges, whose free atoms are spherical, spin-restricted Hartree–Fock ones.", "energies": "Single points on those structures in def2-TZVPD, with no counterpoise correction. ωB97M-V is the main method, and each molecule has the spin that is lowest in it. Open shells are unrestricted, and so is a singlet saddle, pair's complex or molecule with a partly filled d shell, where ωB97X-D3(BJ) finds that lower. Those states were tested for stability only in that functional, from which the others start. The d⁰ molecules of Cr, Ru and Os were tested too, unless a doubt says otherwise, but are taken as open shells only where all four functionals prefer that by 8 kJ/mol or more, since exact exchange favours it. Other singlet molecules are restricted and untested. r²SCAN has no exact exchange, and usually puts barriers too low. Spin–orbit coupling is left out, but for the levels of free O, OH and halogen atoms, which are from separate first-order PBE0 runs in our DFT code.", "thermal_terms": "Ideal gases at 1 bar, of rigid rotors with unscaled harmonic vibrations, each in one conformer. The entropy of modes under about 100 cm⁻¹ is damped by Grimme's formula. All the methods share these terms.", "rates": "Transition-state theory from the free reactants over each saddle, with Eckart's tunnelling. That is in series with their meeting, as hard spheres 5 Å across, and with the products' parting, by detailed balance with such a meeting (or for a single product, with its falling apart at kT/h). They're forward rates, in the limit of high pressure, with any complex in a steady state. An error of 10 kJ/mol changes one eightfold at 300 °C. The shared entropies' error can be tenfold too, and isn't in the spread."}, "known_errors": ["Against measurements on small molecules, ωB97M-V missed three of our five marks. Its reaction enthalpies are off by 7 kJ/mol on average (8%) in 27 cases with no transition metal, which passed, and by 20 (24%) in 14 with one, which missed. Its 16 rates of abstraction are off threefold on average, which passed. Its 12 other rates are off twentyfold, and their changes between like cases by 106%, which missed. The worst are its only two of transition metals: Ti(NMe2)4 with NH3 is ten million times too slow, for no known reason, and Fe(CO)4 with H2, which changes spin, 20,000 times too fast. Its 20 activation energies are off by 7 kJ/mol (42%), which missed. In that order CCSD(T), which lacks that Ti case, is off by 6%, 16%, elevenfold, eightfold and 21%. Four more cases have no calculated rate. Nearly all the rates are of silanes and germanes, and none is of Mo, W, Ru, Rh or Ir, nor of an exchange between centres, a silylation, an addition to an oxo or a transfer of O.", "In 47 random cases with a rate, most of them small, a separate search from other random starts gave one over ten times higher in 1 (2%), by 300,000 times, and over ten times lower in 2.", "DFT refines only the potential's lowest saddle for a stage, unless that fails. "], "molecules": {"Rh(EtCp)(chd)": {"spin": "singlet", "reacting_bonds": ["Rh–C 2.21 Å, order 0.38; summed over that group's 5 donor atoms, 1.84"], "charges_e": ["Rh +0.33"], "dipole_D": 0.2, "symmetry_number": 1}, "HCl": {"spin": "singlet", "reacting_bonds": ["H–Cl 1.28 Å, order 0.99"], "dipole_D": 1.26, "symmetry_number": 1}, "Rh(chd)Cl": {"spin": "singlet", "reacting_bonds": ["Rh–Cl 2.25 Å, order 0.84"], "charges_e": ["Rh +0.31"], "dipole_D": 5.75, "symmetry_number": 1}, "EtCpH": {"spin": "singlet", "reacting_bonds": ["H–C 1.11 Å, order 0.92"], "dipole_D": 0.76, "symmetry_number": 1}}, "reaction_enthalpy_at_298_K_kJ_mol": {"ωB97M-V": 92.6, "PW6B95-D3(BJ)": 88.9, "PBE0-D3(BJ)": 86.5, "r²SCAN-D4": 81.5, "range": "11.1 kJ/mol, 13% of their mean size", "signs": "agree"}, "of_which_zero_point_kJ_mol": 8.0, "reaction_entropy_at_298_K_J_mol_K": 55.3, "ωB97M-V_reaction_free_energy_at_1_bar_kJ_mol": {"100 °C": 72.0, "200 °C": 66.7, "300 °C": 61.7, "400 °C": 56.8}, "paths": [{"whole_spin": "singlet", "tries": 232, "path": "The lowest found. A lower one may exist.", "stages": [{"imaginary_mode_cm-1": "222i", "enthalpy_over_the_free_reactants_at_298_K_kJ_mol": {"ωB97M-V": 85.6, "PW6B95-D3(BJ)": 79.3, "PBE0-D3(BJ)": 73.2, "r²SCAN-D4": 62.7, "range": "22.9 kJ/mol, 30% of their mean size", "signs": "agree"}, "of_which_zero_point_kJ_mol": 4.0, "entropy_at_298_K_J_mol_K": -148.2, "parting": ["Rh–C 2.22 Å, order 0.39; summed over that group's 5 donor atoms, 1.55", "H–Cl 1.93 Å, order 0.28"], "forming": ["Rh–Cl 3.47 Å, order 0.12", "H–C 1.22 Å, order 0.64"], "charge_on_the_first_reactants_atoms_e": 0.49, "structure_Å": "Rh 0.00 0.00 0.00; C 0.30 -2.60 -3.02; H 0.13 -2.77 -4.09; H 1.01 -1.77 -2.91; H 0.78 -3.51 -2.61; C -1.01 -2.28 -2.30; H -1.51 -1.41 -2.76; H -1.72 -3.12 -2.41; C -0.87 -1.99 -0.84; C 0.21 -2.25 -0.01; H 1.15 -2.72 -0.30; C -0.11 -1.77 1.33; H 0.55 -1.84 2.20; C -1.39 -1.22 1.31; H -1.92 -0.80 2.17; C -1.96 -1.35 -0.05; H -2.98 -1.74 -0.17; C 0.60 1.90 0.61; H 0.04 2.45 1.37; C 0.25 1.95 -0.77; H -0.67 2.44 -1.10; C 0.93 1.04 -1.62; H 0.48 0.89 -2.61; C 2.42 0.80 -1.48; H 2.97 1.58 -2.04; H 2.67 -0.16 -1.96; C 2.84 0.79 0.00; H 3.55 1.61 0.23; H 3.36 -0.15 0.25; C 1.62 0.93 0.90; H 1.79 0.70 1.96; Cl -2.67 0.94 -1.99; H -2.17 -0.29 -0.60"}], "lowest_complexes_found": [{"what": "the products' complex", "enthalpy_over_the_free_reactants_at_298_K_kJ_mol": {"ωB97M-V": -12.8, "PW6B95-D3(BJ)": -12.4, "PBE0-D3(BJ)": -17.8, "r²SCAN-D4": -32.0, "range": "19.6 kJ/mol, 105% of their mean size", "signs": "agree"}, "entropy_at_298_K_J_mol_K": -156.7, "parting": ["Rh–C 2.14 Å, order 0.50; summed over that group's 5 donor atoms, 2.01", "H–Cl 2.49 Å, order 0.02"], "forming": ["Rh–Cl 2.41 Å, order 0.72", "H–C 1.10 Å, order 0.93"], "charge_on_the_first_reactants_atoms_e": 0.32}]}], "rates": {"°C": [100, 200, 300, 400], "log10_rate_constant_cm3_per_molecule_and_s": {"ωB97M-V": [-26.2, -23.5, -21.8, -20.5], "PW6B95-D3(BJ)": [-25.3, -22.8, -21.2, -20.0], "PBE0-D3(BJ)": [-24.4, -22.1, -20.6, -19.5], "r²SCAN-D4": [-23.0, -21.0, -19.7, -18.7], "range": [3.2, 2.5, 2.1, 1.8]}, "ωB97M-V_log10_chance_per_collision": [-16.8, -14.2, -12.4, -11.2], "ωB97M-V_limited_at_300_°C_by": "a saddle", "ωB97M-V_tunnelling_factor_at_the_highest_saddle": [1.0, 1.0, 1.0, 1.0]}, "run_times": ["search over shapes, conformers and spins, with the learned potential OrbMol-v2 (31 atoms): 333 s on 16 vCPUs (AMD EPYC).", "ωB97X-D3(BJ) relaxations and vibrations, and single points in four functionals, in PySCF (31 atoms): 4,658 s on 16 vCPUs (AMD EPYC).", "search over shapes, conformers and spins, with the learned potential OrbMol-v2, 3 runs (2 to 17 atoms): 10 to 52 s each on 4 vCPUs (AMD EPYC).", "ωB97X-D3(BJ) relaxations and vibrations, and single points in four functionals, in PySCF, 2 runs (2 to 17 atoms): 8 to 633 s each on 4 vCPUs (AMD EPYC).", "ωB97X-D3(BJ) relaxations and vibrations, and single points in four functionals, in PySCF (16 atoms): 647 s on 8 vCPUs (AMD EPYC).", "search for a reaction's path, with the learned potential OrbMol-v2, 2 runs (33 atoms): 2,581 to 2,690 s each on 16 vCPUs (AMD EPYC).", "ωB97X-D3(BJ) saddle search and vibrations, and single points in four functionals, in PySCF (33 atoms): 5,032 s on 16 vCPUs (AMD EPYC).", "ωB97X-D3(BJ) relaxation of a complex, its vibrations, and single points in four functionals, in PySCF (33 atoms): 5,304 s on 16 vCPUs (AMD EPYC)."]}